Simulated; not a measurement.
{"reaction": "NiHCl + BH3 → NiH2 + BH2Cl", "what": "Exchange of ligands in the gas: Cl on Ni changes places with H on the B of BH3.", "about": "One reaction of two uncharged molecules in the gas. The first is a precursor for atomic layer or chemical vapour deposition, a fragment of one or the product of its earlier exchanges, and the other a co-reactant, etchant, by-product or radical that it may meet. Such reactions run where doses overlap, and are only analogues of those on a surface. The reaction was listed by rule, so the same pair may react faster in another way, and its molecules may never have been made. Each is taken as a monomer, though some, such as BH3 and many of Al's, dimerise. Formulas show which atoms are joined, and no multiple bonds.", "method": {"program": "PySCF 2.15.1, in Gaussian basis sets with density fitting. Elements beyond Kr have scalar-relativistic core potentials, and lighter ones no relativity.", "search": "The learned potential OrbMol-v2 searched each molecule's shapes, conformers and spins. It sought the path from random guesses with the bonds half made, and by drawing the free molecules together, and followed each saddle down on both sides. Isomers of one complex are taken to interconvert freely.", "structures": "The lowest few forms of each molecule and the lowest path's saddles were relaxed in ωB97X-D3(BJ), in def2-TZVP with def2-SVP on C and H. So were that path's intermediates, and the reactants' complex and the deepest one where the potential binds them by over 34 kJ/mol, in one whole spin. That functional also gave the harmonic vibrations (by finite differences), the dipoles, the Mayer bond orders and the Hirshfeld charges, whose free atoms are spherical, spin-restricted Hartree–Fock ones.", "energies": "Single points on those structures in def2-TZVPD, with no counterpoise correction. ωB97M-V is the main method, and each molecule has the spin that is lowest in it. Open shells are unrestricted, and so is a singlet saddle, pair's complex or molecule with a partly filled d shell, where ωB97X-D3(BJ) finds that lower. Those states were tested for stability only in that functional, from which the others start. The d⁰ molecules of Cr, Ru and Os were tested too, unless a doubt says otherwise, but are taken as open shells only where all four functionals prefer that by 8 kJ/mol or more, since exact exchange favours it. Other singlet molecules are restricted and untested. r²SCAN has no exact exchange, and usually puts barriers too low. Spin–orbit coupling is left out, but for the levels of free O, OH and halogen atoms, which are from separate first-order PBE0 runs in our DFT code.", "CCSD(T)": "On restricted Hartree–Fock orbitals with a frozen core, in def2-TZVPP, plus MP2's change on going to def2-QZVPP. It isn't extrapolated to a complete basis. Transition metals' outer s and p shells, and the d shells of Ga to Br and In to I, are correlated in these valence bases with no counterpoise correction, which overbinds their saddles and complexes (by up to 26 kJ/mol, or 39%, in a few tests in MP2).", "thermal_terms": "Ideal gases at 1 bar, of rigid rotors with unscaled harmonic vibrations, each in one conformer. The entropy of modes under about 100 cm⁻¹ is damped by Grimme's formula. All the methods share these terms.", "rates": "Transition-state theory from the free reactants over each saddle, with Eckart's tunnelling. That is in series with their meeting, as hard spheres 5 Å across, and with the products' parting, by detailed balance with such a meeting (or for a single product, with its falling apart at kT/h). They're forward rates, in the limit of high pressure, with any complex in a steady state. An error of 10 kJ/mol changes one eightfold at 300 °C. The shared entropies' error can be tenfold too, and isn't in the spread."}, "known_errors": ["Against measurements on small molecules, ωB97M-V missed three of our five marks. Its reaction enthalpies are off by 7 kJ/mol on average (8%) in 27 cases with no transition metal, which passed, and by 20 (24%) in 14 with one, which missed. Its 16 rates of abstraction are off threefold on average, which passed. Its 12 other rates are off twentyfold, and their changes between like cases by 106%, which missed. The worst are its only two of transition metals: Ti(NMe2)4 with NH3 is ten million times too slow, for no known reason, and Fe(CO)4 with H2, which changes spin, 20,000 times too fast. Its 20 activation energies are off by 7 kJ/mol (42%), which missed. In that order CCSD(T), which lacks that Ti case, is off by 6%, 16%, elevenfold, eightfold and 21%. Four more cases have no calculated rate. Nearly all the rates are of silanes and germanes, and none is of Mo, W, Ru, Rh or Ir, nor of an exchange between centres, a silylation, an addition to an oxo or a transfer of O.", "In 47 random cases with a rate, most of them small, a separate search from other random starts gave one over ten times higher in 1 (2%), by 300,000 times, and over ten times lower in 2.", "DFT refines only the potential's lowest saddle for a stage, unless that fails. "], "molecules": {"NiHCl": {"spin": "triplet", "other_spins_over_it_kJ_mol": {"singlet, as one determinant that mixes spins (⟨S²⟩ is 0.75 in ωB97M-V), so the pure spin's gap can be twice this": {"ωB97M-V": 43.7, "PW6B95-D3(BJ)": 40.1, "PBE0-D3(BJ)": 46.0, "r²SCAN-D4": 38.9}}, "reacting_bonds": ["Ni–Cl 2.12 Å, order 0.98"], "charges_e": ["Ni +0.42"], "dipole_D": 2.62, "symmetry_number": 1}, "BH3": {"spin": "singlet", "reacting_bonds": ["B–H 1.20 Å, order 0.98"], "charges_e": ["B +0.18"], "dipole_D": 0.0, "symmetry_number": 6}, "NiH2": {"spin": "triplet", "other_spins_over_it_kJ_mol": {"singlet": {"ωB97M-V": 4.8, "PW6B95-D3(BJ)": 4.3, "PBE0-D3(BJ)": 11.1, "r²SCAN-D4": -6.2}}, "reacting_bonds": ["Ni–H 1.54 Å, order 0.93"], "charges_e": ["Ni +0.29"], "dipole_D": 1.99, "symmetry_number": 2}, "BH2Cl": {"spin": "singlet", "reacting_bonds": ["B–Cl 1.74 Å, order 1.32"], "charges_e": ["B +0.17"], "dipole_D": 0.64, "symmetry_number": 2}}, "reaction_enthalpy_at_298_K_kJ_mol": {"ωB97M-V": 48.4, "PW6B95-D3(BJ)": 49.1, "PBE0-D3(BJ)": 47.4, "r²SCAN-D4": 45.5, "CCSD(T)": 57.5, "range": "12.0 kJ/mol, 24% of their mean size", "signs": "agree"}, "of_which_zero_point_kJ_mol": -3.7, "reaction_entropy_at_298_K_J_mol_K": 1.9, "ωB97M-V_reaction_free_energy_at_1_bar_kJ_mol": {"100 °C": 47.7, "200 °C": 47.6, "300 °C": 47.5, "400 °C": 47.4}, "paths": [{"whole_spin": "triplet", "tries": 64, "path": "The lowest found. A lower one may exist.", "stages": [{"no_barrier": "On the potential the free reactants can fall together into the products' complex with no barrier. ωB97X-D3(BJ) single points at 20 places on that approach, from -7 to -132 kJ/mol over those molecules in their lowest spins, show none over 4 kJ/mol, though one between two of them wouldn't show, and that functional and basis tend to bind more than ωB97M-V does."}], "lowest_complexes_found": [{"what": "the reactants' complex", "enthalpy_over_the_free_reactants_at_298_K_kJ_mol": {"ωB97M-V": -208.5, "PW6B95-D3(BJ)": -224.3, "PBE0-D3(BJ)": -229.5, "r²SCAN-D4": -243.5, "range": "35.0 kJ/mol, 15% of their mean size", "signs": "agree"}, "entropy_at_298_K_J_mol_K": -154.8, "parting": ["Ni–Cl 2.09 Å, order 1.12", "B–H 1.28 Å, order 0.68"], "forming": ["Ni–H 1.78 Å, order 0.31", "B–Cl 3.99 Å, order 0.05"], "other_bonds_between_the_two": ["Ni–B 1.90 Å, order 0.68", "Ni–H 1.78 Å, order 0.31", "H–B 1.28 Å, order 0.68"], "charge_on_the_first_reactants_atoms_e": 0.1, "spin_on_them": 1.78}]}], "rates": {"no_saddle": "The methods enter only by the reaction's free energy, so their agreement says nothing of the rate's error.", "°C": [100, 200, 300, 400], "log10_rate_constant_cm3_per_molecule_and_s": {"ωB97M-V": [-16.1, -14.6, -13.6, -12.9], "PW6B95-D3(BJ)": [-16.1, -14.7, -13.7, -13.0], "PBE0-D3(BJ)": [-15.9, -14.5, -13.5, -12.8], "r²SCAN-D4": [-15.6, -14.3, -13.3, -12.7], "CCSD(T)": [-17.3, -15.6, -14.4, -13.6], "range": [1.7, 1.3, 1.1, 0.9]}, "ωB97M-V_log10_chance_per_collision": [-6.9, -5.4, -4.5, -3.9], "ωB97M-V_limited_at_300_°C_by": "the products' parting, so this is only a ceiling, and the need to line up can make the real rate far lower"}, "doubts": ["Some of these results are doubtful; see the notes after them."], "notes_on_the_results": {"doubts": ["CCSD(T) is unsure for NiHCl, whose T1 diagnostic is 0.046.", "CCSD(T) is unsure for NiH2, whose T1 diagnostic is 0.069.", "NiH2 is lower as a singlet in r²SCAN-D4 (6 kJ/mol), but every method's values are for the triplet.", "At 100 °C and 1 bar a complex's free energy in ωB97M-V is 150 kJ/mol under both the free reactants' and the products'. So once collisions have cooled it the pair can be held there, and the products may come far more slowly than this rate, which counts only free reactants."]}, "run_times": ["search over shapes, conformers and spins, with the learned potential OrbMol-v2, 4 runs (3 to 4 atoms): 10 to 13 s each on 4 vCPUs (AMD EPYC).", "ωB97X-D3(BJ) relaxations and vibrations, and single points in four functionals, in PySCF, 2 runs (3 atoms): 75 to 128 s each on 16 vCPUs (AMD EPYC).", "ωB97X-D3(BJ) relaxations and vibrations, and single points in four functionals, in PySCF, 2 runs (4 atoms): 14 to 18 s each on 4 vCPUs (AMD EPYC).", "search for a reaction's path, with the learned potential OrbMol-v2 (7 atoms): 186 s on 16 vCPUs (AMD EPYC).", "ωB97X-D3(BJ) single points along a path, in PySCF (7 atoms): 751 s on 4 vCPUs (AMD EPYC).", "ωB97X-D3(BJ) relaxation of a complex, its vibrations, and single points in four functionals, in PySCF (7 atoms): 199 s on 4 vCPUs (AMD EPYC).", "CCSD(T) in a triple-zeta basis, and MP2 in that and a quadruple-zeta one, in PySCF, 4 runs (3 to 4 atoms): 5 to 320 s each on 4 vCPUs (AMD EPYC, Intel Xeon)."]}